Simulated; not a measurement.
{"series": "Covers on the 0.75 nm (101) film of CuAl2 (θ phase) with both faces ending in Al that, as cut, lies 0.34 Å above the next layer, of Cu", "what_changes": "the element on its upper face, at 4.3 atoms per nm²", "about": "These values are gathered from the members' own records, and the series may have further members that aren't given here. A pair of members is compared in the methods that have both. The methods disagree on it if two put it in opposite orders, each by more than any stated margin, and it's otherwise too close to tell if one is within that margin. Signs are counted likewise. A percentage is null where the mean size is within the margin. Agreement between methods doesn't show that they're right.", "quantities": [{"quantity": "the change in the ballistic conductance along [1-1-1], in % of the bare film's", "methods_and_checks": ["Plane-wave DFT in VASP, for perfect, free-standing cuts through the crystal, relaxed in r²SCAN, and scaled to each other method's lattice. The cover has one atom in each repeat of the bare film, or 4.3 per nm². It's perfectly ordered, so it changes the bands but scatters nothing. Its atoms lie 4.9 Å apart, in rows that are 4.7 Å apart and run at 0° to [1-1-1] and 52° to [010]. Sizes are nominal. The ballistic conductance counts the open channels at 300 K, and isn't a resistivity. It hasn't been checked against measurements."], "members": [{"member": "Cl", "r²SCAN": -12.0, "PBEsol": -13.0, "RPBE": -13.0}, {"member": "F", "r²SCAN": -8.0, "PBEsol": -8.0, "RPBE": -8.0}, {"member": "H", "r²SCAN": -24.0, "PBEsol": -24.0, "RPBE": -22.0}, {"member": "N", "note": "An atom moved by 1.3 Å from the bare film, so this has partly rebuilt itself, and may no longer have the named faces or the crystal's packing.", "r²SCAN": -34.0, "PBEsol": -35.0, "RPBE": -33.0}, {"member": "O", "r²SCAN": -28.0, "PBEsol": -29.0, "RPBE": -26.0}], "agreement": {"margin": 3.0, "all methods": {"on_each_member's_sign": {"agree": 5, "disagree": 0}, "on_each_pair's_order": {"agree": 10, "disagree": 0}}, "PBEsol against r²SCAN": {"on_each_member's_sign": {"agree": 5, "disagree": 0}, "on_each_pair's_order": {"agree": 10, "disagree": 0}, "mean_difference": -0.6, "mean_absolute_difference_as_percent_of_the_mean_size": 2.8, "mean_absolute_difference_in_changes_between_members_as_percent_of_their_mean_size": 4.4}, "RPBE against r²SCAN": {"on_each_member's_sign": {"agree": 5, "disagree": 0}, "on_each_pair's_order": {"agree": 10, "disagree": 0}, "mean_difference": 0.8, "mean_absolute_difference_as_percent_of_the_mean_size": 5.7, "mean_absolute_difference_in_changes_between_members_as_percent_of_their_mean_size": 11.8}}}, {"quantity": "the change in the ballistic conductance along [010], in % of the bare film's", "methods_and_checks": ["Plane-wave DFT in VASP, for perfect, free-standing cuts through the crystal, relaxed in r²SCAN, and scaled to each other method's lattice. The cover has one atom in each repeat of the bare film, or 4.3 per nm². It's perfectly ordered, so it changes the bands but scatters nothing. Its atoms lie 4.9 Å apart, in rows that are 4.7 Å apart and run at 0° to [1-1-1] and 52° to [010]. Sizes are nominal. The ballistic conductance counts the open channels at 300 K, and isn't a resistivity. It hasn't been checked against measurements."], "members": [{"member": "Cl", "r²SCAN": -2.0, "PBEsol": -3.0, "RPBE": -4.0}, {"member": "F", "r²SCAN": -6.0, "PBEsol": -5.0, "RPBE": -6.0}, {"member": "H", "r²SCAN": -28.0, "PBEsol": -29.0, "RPBE": -28.0}, {"member": "N", "note": "An atom moved by 1.3 Å from the bare film, so this has partly rebuilt itself, and may no longer have the named faces or the crystal's packing.", "r²SCAN": -36.0, "PBEsol": -36.0, "RPBE": -36.0}, {"member": "O", "r²SCAN": -34.0, "PBEsol": -34.0, "RPBE": -32.0}], "agreement": {"margin": 3.0, "all methods": {"on_each_member's_sign": {"agree": 4, "disagree": 0, "too_close_to_tell": 1}, "on_each_pair's_order": {"agree": 8, "disagree": 0, "too_close_to_tell": 2}}, "PBEsol against r²SCAN": {"on_each_member's_sign": {"agree": 4, "disagree": 0, "too_close_to_tell": 1}, "on_each_pair's_order": {"agree": 8, "disagree": 0, "too_close_to_tell": 2}, "mean_difference": -0.2, "mean_absolute_difference_as_percent_of_the_mean_size": 2.8, "mean_absolute_difference_in_changes_between_members_as_percent_of_their_mean_size": 5.2}, "RPBE against r²SCAN": {"on_each_member's_sign": {"agree": 4, "disagree": 0, "too_close_to_tell": 1}, "on_each_pair's_order": {"agree": 8, "disagree": 0, "too_close_to_tell": 2}, "mean_difference": 0.0, "mean_absolute_difference_as_percent_of_the_mean_size": 3.8, "mean_absolute_difference_in_changes_between_members_as_percent_of_their_mean_size": 8.3}}}]}